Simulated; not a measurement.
{"material": "I4/mmm Pt₂Si(101) on P-3m1 HfS₂(0001)", "family": "metals on semiconductors and insulators", "design": {"substrate": "HfS2", "film": "Pt2Si", "fit": 1}, "method": "One abrupt interface between two stoichiometric slabs in vacuum, at 0 K, with the film strained to the substrate. Indices are on the axes of each space group's standard setting. Each crystal was relaxed beforehand in r²SCAN+rVV10 in VASP. The learned potential PET-MAD ranked its faces and endings, and with D3 chose the arrangement, and but for magnetic metals and some other magnets set the film's thinning and inner displacements and each slab's far face, which DFT holds as they are. r²SCAN+rVV10 in our DFT code (PAW, 480 eV, dipole correction) relaxed up to 6 Å on each side of the interface, and the same atoms of each slab alone, for up to three pairs of endings. The values are those of the pair with the highest work of separation less the cost of its two cuts, which is the potential's less what the bare slabs gain in DFT. Band edges are those of the unstrained bulk crystals in HSE06, plus any spin–orbit shift from r²SCAN in VASP, lined up by the atoms' potentials in each slab's middle, and followed to the interface along any field there.", "check_against_measurements": {"summary": "The barriers were compared with published measurements on 249 pairs, whatever face was measured and with a pair's two barriers related by its measured gap, and were 0.45 eV off for electrons and 0.53 for holes (root mean square), with the largest misses on wide gaps. Their differences between two substrates under one metal beat predicting none, though for electrons only narrowly without the gaps of over 5 eV, but those between two metals on one substrate didn't: they were 0.44 eV off against 0.38, though 70% of those measured at 0.2 eV or more had the right sign. The works were compared with those of 62 pairs, mostly from liquid drops on ceramics or glass and then raised by 28% (the median by which the solid metals' calculated surface energies exceed their liquids' measured surface tensions), and were 0.76 J/m² too high on average, most of all on nitrides, SiC and diamond, and their differences were worse than predicting none (1.04 against 0.54 J/m²). The dipole is unchecked. Where two metals' barriers were calculated to differ by 0.65 eV or more, the measured difference was typically a third of that, so a ranking of metals is the calculation's, and may not hold in real contacts. The 25 electron barriers that were calculated at 0.6 eV or less, with 1.5 eV or more for holes, were 0.5 eV too low on average. About a fifth of the library was added after this comparison: most of its magnets, ordered alloys and semimetals, every crystal of over 24 atoms, and those with Pr, Nd or a noble gas. Eleven electron barriers with those metals, seven of them Cr's, were then 0.77 eV off, or 0.43 without Cr on BN, which was 2.2 eV too low. Three more were stopped unfinished.", "properties": {"electron barrier": {"bar": "missed, with an error in a change of substrate of 0.63 eV, against a bar of 0.40 and 1.31 for predicting no change", "least_change_taken_as_resolved": "0.65 eV"}, "hole barrier": {"bar": "missed, with an error in a change of substrate of 0.80 eV, against a bar of 0.40 and 1.71 for predicting no change", "least_change_taken_as_resolved": "0.8 eV"}}, "failed": {"a barrier's change between two metals on one substrate": "an error of 0.44 eV, against a bar of 0.40 and 0.38 for predicting no change", "work of separation": "an error in a change of 1.04 J/m², against a bar of 0.45 and 0.54 for predicting no change"}}, "known_limit": "Against measurements of liquid metals on crystals with a gap, this method's works of separation did worse than predicting no change. They are those of ideal, clean faces, and can be many times the measured ones, above all on diamond, SiC and nitrides.", "warnings": ["Nothing tests how far the two crystals would react in time, or whether this interface could be grown. Other faces, endings or oxygen contents can give very different values."], "substrate": {"formula": "HfS2", "space_group": "P-3m1", "lattice_lengths_A": [3.63, 3.63, 5.885], "face": "(0001)", "cells_in_the_ending": 1, "outer_planes_before_relaxing": "S, Hf at 1.4 Å, S at 2.9 Å", "on_the_relaxed_bare_face": "each element's outermost atom lies at a depth of 0.0 Å for S and 1.4 Å for Hf", "hse06_gap_eV": 1.85, "r2scan_rvv10_gap_without_spin_orbit_coupling_eV": 1.33, "spin_orbit_coupling_included": true, "bare_ionisation_energy_eV": 6.81, "bare_electron_affinity_eV": 4.96}, "film": {"formula": "Pt2Si", "space_group": "I4/mmm", "lattice_lengths_A": [3.938, 3.938, 5.954], "face": "(101)", "cells_in_the_ending": 1, "outer_planes_before_relaxing": "Pt, Si at 0.8 Å, Pt at 1.6 Å", "on_the_relaxed_bare_face": "each element's outermost atom lies at a depth of 0.0 Å for Pt and 0.4 Å for Si", "note": "The lattice lengths are the unstrained crystal's, and the bare levels the strained film's.", "bare_work_function_eV": 5.17}, "fit": "7 cells of Pt₂Si(101) on 9 of HfS₂(0001), with [3-1-3] along [11-20], in 102.7 Å² and 192 atoms; the film is strained by +4.5% and −0.1% in the plane and −2.2% along its normal", "values": {"electron_barrier_eV": 0.3, "hole_barrier_eV": 1.54, "work_of_separation_J_per_m2": 0.59, "shortest_distance_across_A": 2.47, "interface_dipole_eV": -0.09}, "standard_errors": {}, "definitions": {"electron_barrier_eV": "The substrate's conduction edge less the Fermi level.", "hole_barrier_eV": "The Fermi level less the substrate's valence edge.", "work_of_separation_J_per_m2": "The energy to part the interface into two relaxed slabs, with the film still strained.", "shortest_distance_across_A": "The shortest distance between an atom of the substrate and one of the film.", "interface_dipole_eV": "How far joining raises the film's levels against the substrate's, from where a common vacuum level puts them."}, "search": ["the learned potential PET-MAD, with D3's dispersion, relaxed 32 placings, and has a work of separation of 0.81 J/m² for this one", "HfS₂ ends, before relaxing and in one cell of its face, in S, Hf at 1.4 Å, S at 2.9 Å", "Pt₂Si ends, before relaxing and in one cell of its face, in Pt, Si at 0.8 Å, Pt at 1.6 Å"], "other_endings": [], "bonding": "shortest distance across 2.47 Å (Pt–S, the film's atom first); contacts within 1.17 times their covalent radii and 0.7 Å of both atoms' shortest: Pt–S 2.9 per nm² at 2.47–2.50 Å", "structure": {"cell_A": [[10.889, 0.0, 0.0], [-5.445, 9.431, 0.0], [0.0, 0.0, 48.0]], "symbols": "S Hf S S Hf S S Hf S S Hf S S Hf S S Hf S S Hf S S Hf S S Hf S S Hf S S Hf S S Hf S S Hf S S Hf S S Hf S S Hf S S Hf S S Hf S S Hf S S Hf S S Hf S S Hf S S Hf S S Hf S S Hf S S Hf S S Hf S S Hf S S Hf S S Hf S S Hf S S Hf S S Hf S S Hf S S Hf S S Hf S Pt Si Pt Pt Si Pt Pt Si Pt Pt Si Pt Pt Si Pt Pt Si Pt Pt Si Pt Pt Si Pt Pt Si Pt Pt Si Pt Pt Si Pt Pt Si Pt Pt Si Pt Pt Si Pt Pt Si Pt Pt Si Pt Pt Si Pt Pt Si Pt Pt Si Pt Pt Si Pt Pt Si Pt Pt Si Pt Pt Si Pt Pt Si Pt Pt Si Pt Pt Si Pt Pt Si Pt Pt Si Pt", "substrate_atoms": 108, "positions_from_the_learned_potential_A": [[1.81, 1.04, 7.18], [5.44, 9.42, 8.62], [-0.0, 2.09, 10.05], [1.81, 1.05, 13.06], [0.0, 0.0, 14.5], [-0.0, 2.1, 15.94], [1.81, 1.05, 18.95], [0.0, 0.0, 20.39], [-0.0, 2.1, 21.82], [1.81, 1.05, 24.75], [-5.4, 9.42, 26.22], [0.01, 2.09, 27.65], [-0.0, 4.18, 7.18], [9.07, 3.13, 8.62], [-1.82, 5.23, 10.05], [-0.0, 4.19, 13.06], [-1.81, 3.14, 14.5], [-1.81, 5.24, 15.94], [-0.0, 4.19, 18.95], [-1.81, 3.14, 20.39], [-1.81, 5.24, 21.82], [0.01, 4.21, 24.78], [-1.81, 3.14, 26.18], [-1.81, 5.23, 27.65], [-1.82, 7.33, 7.18], [7.25, 6.27, 8.62], [-3.63, 8.38, 10.05], [-1.81, 7.33, 13.06], [-3.63, 6.29, 14.5], [-3.63, 8.38, 15.94], [-1.81, 7.33, 18.95], [-3.63, 6.29, 20.39], [-3.63, 8.38, 21.82], [-1.81, 7.3, 24.75], [-3.61, 6.26, 26.18], [-3.56, 8.34, 27.64], [5.44, 1.04, 7.18], [-1.82, 9.42, 8.62], [3.63, 2.09, 10.05], [5.44, 1.05, 13.06], [3.63, 0.0, 14.5], [3.63, 2.1, 15.94], [5.44, 1.05, 18.95], [3.63, 0.0, 20.39], [3.63, 2.1, 21.82], [5.48, 1.04, 24.76], [-1.8, 9.42, 26.15], [3.58, 2.05, 27.65], [3.63, 4.18, 7.18], [1.81, 3.13, 8.62], [1.81, 5.23, 10.05], [3.63, 4.19, 13.06], [1.81, 3.14, 14.5], [1.81, 5.24, 15.94], [3.63, 4.19, 18.95], [1.81, 3.14, 20.39], [1.81, 5.24, 21.82], [3.64, 4.2, 24.81], [1.8, 3.13, 26.19], [1.8, 5.25, 27.71], [1.81, 7.33, 7.18], [-0.01, 6.27, 8.62], [-0.0, 8.38, 10.05], [1.81, 7.33, 13.06], [-0.0, 6.29, 14.5], [-0.0, 8.38, 15.94], [1.81, 7.33, 18.95], [-0.0, 6.29, 20.39], [-0.0, 8.38, 21.82], [1.85, 7.32, 24.82], [-0.01, 6.3, 26.22], [0.01, 8.44, 27.65], [9.07, 1.04, 7.18], [1.81, 9.42, 8.62], [7.26, 2.09, 10.05], [9.07, 1.05, 13.06], [7.26, 0.0, 14.5], [7.26, 2.1, 15.94], [9.07, 1.05, 18.95], [7.26, 0.0, 20.39], [7.26, 2.1, 21.82], [9.11, 1.02, 24.78], [7.28, 0.01, 26.19], [7.28, 2.08, 27.65], [7.26, 4.18, 7.18], [5.44, 3.13, 8.62], [5.44, 5.23, 10.05], [7.26, 4.19, 13.06], [5.44, 3.14, 14.5], [5.44, 5.24, 15.94], [7.26, 4.19, 18.95], [5.44, 3.14, 20.39], [5.44, 5.24, 21.82], [7.24, 4.16, 24.78], [5.44, 3.1, 26.23], [5.45, 5.19, 27.71], [5.44, 7.33, 7.18], [3.62, 6.27, 8.62], [3.63, 8.38, 10.05], [5.44, 7.33, 13.06], [3.63, 6.29, 14.5], [3.63, 8.38, 15.94], [5.44, 7.33, 18.95], [3.63, 6.29, 20.39], [3.63, 8.38, 21.82], [5.44, 7.31, 24.81], [3.64, 6.27, 26.25], [3.69, 8.38, 27.71], [-1.97, 9.32, 40.82], [4.25, 2.14, 40.44], [1.92, 1.69, 39.5], [4.27, 2.14, 37.93], [1.95, 1.7, 37.13], [-1.93, 9.33, 36.36], [2.09, 1.72, 34.72], [-1.8, 9.36, 33.94], [4.44, 2.17, 33.16], [-1.77, 9.36, 31.58], [-0.19, 7.54, 30.66], [2.11, 1.74, 30.25], [-0.42, 1.24, 40.82], [0.36, 3.49, 40.44], [8.92, 3.04, 39.5], [0.38, 3.49, 37.93], [8.95, 3.04, 37.13], [-0.38, 1.25, 36.36], [9.09, 3.07, 34.72], [-0.24, 1.27, 33.95], [0.56, 3.51, 33.15], [-0.23, 1.23, 31.57], [-4.14, 8.91, 30.65], [-1.77, 3.08, 30.26], [6.58, 2.59, 40.82], [7.36, 4.84, 40.44], [5.03, 4.38, 39.5], [7.38, 4.84, 37.93], [5.06, 4.39, 37.13], [6.62, 2.59, 36.36], [5.2, 4.42, 34.72], [6.76, 2.63, 33.95], [7.55, 4.88, 33.15], [6.75, 2.67, 31.57], [8.34, 0.82, 30.7], [5.24, 4.47, 30.04], [2.69, 3.94, 40.82], [3.47, 6.18, 40.44], [1.14, 5.73, 39.5], [3.49, 6.18, 37.93], [1.17, 5.74, 37.13], [2.73, 3.94, 36.36], [1.31, 5.76, 34.72], [2.87, 3.96, 33.95], [3.66, 6.22, 33.18], [2.95, 4.0, 31.56], [4.46, 2.22, 30.66], [1.37, 5.75, 30.04], [-1.2, 5.28, 40.82], [-0.42, 7.53, 40.44], [-2.75, 7.08, 39.5], [-0.4, 7.53, 37.93], [-2.72, 7.08, 37.13], [-1.16, 5.29, 36.36], [-2.58, 7.11, 34.72], [-1.02, 5.32, 33.95], [-0.23, 7.57, 33.16], [-0.94, 5.33, 31.57], [0.57, 3.54, 30.69], [-2.55, 7.11, 30.25], [5.8, 6.63, 40.82], [-4.31, 8.88, 40.44], [4.25, 8.43, 39.5], [-4.29, 8.88, 37.93], [4.28, 8.43, 37.13], [5.84, 6.64, 36.36], [4.42, 8.46, 34.72], [5.98, 6.67, 33.94], [-4.12, 8.91, 33.16], [5.97, 6.7, 31.56], [7.55, 4.88, 30.69], [4.41, 8.45, 30.05], [1.92, 7.98, 40.82], [8.14, 0.79, 40.44], [5.81, 0.34, 39.5], [8.16, 0.79, 37.93], [5.84, 0.35, 37.13], [1.96, 7.98, 36.36], [5.98, 0.37, 34.72], [2.09, 8.01, 33.95], [8.32, 0.82, 33.15], [2.11, 7.97, 31.57], [3.67, 6.23, 30.71], [6.01, 0.39, 30.25]], "relaxed_positions_A": [[1.81, 1.04, 7.18], [5.44, 9.42, 8.62], [-0.0, 2.09, 10.05], [1.81, 1.05, 13.06], [0.0, 0.0, 14.5], [0.0, 2.1, 15.94], [1.81, 1.05, 18.95], [0.0, 0.0, 20.39], [0.0, 2.1, 21.82], [1.81, 1.06, 24.73], [-5.42, 9.42, 26.2], [-0.0, 2.09, 27.62], [-0.0, 4.18, 7.18], [9.07, 3.13, 8.62], [-1.82, 5.23, 10.05], [0.0, 4.19, 13.06], [-1.81, 3.14, 14.5], [-1.81, 5.24, 15.94], [0.0, 4.19, 18.95], [-1.81, 3.14, 20.39], [-1.81, 5.24, 21.82], [0.02, 4.21, 24.76], [-1.81, 3.14, 26.15], [-1.81, 5.22, 27.62], [-1.82, 7.33, 7.18], [7.25, 6.27, 8.62], [-3.63, 8.38, 10.05], [-1.81, 7.33, 13.06], [-3.63, 6.29, 14.5], [-3.63, 8.38, 15.94], [-1.81, 7.33, 18.95], [-3.63, 6.29, 20.39], [-3.63, 8.38, 21.82], [-1.81, 7.3, 24.74], [-3.62, 6.26, 26.2], [-3.57, 8.35, 27.61], [5.44, 1.04, 7.18], [-1.82, 9.42, 8.62], [3.63, 2.09, 10.05], [5.44, 1.05, 13.06], [3.63, 0.0, 14.5], [3.63, 2.1, 15.94], [5.44, 1.05, 18.95], [3.63, 0.0, 20.39], [3.63, 2.1, 21.82], [5.48, 1.04, 24.74], [-1.81, 9.42, 26.12], [3.58, 2.04, 27.62], [3.63, 4.18, 7.18], [1.81, 3.13, 8.62], [1.81, 5.23, 10.05], [3.63, 4.19, 13.06], [1.81, 3.14, 14.5], [1.81, 5.24, 15.94], [3.63, 4.19, 18.95], [1.81, 3.14, 20.39], [1.81, 5.24, 21.82], [3.63, 4.2, 24.81], [1.81, 3.14, 26.2], [1.78, 5.26, 27.72], [1.81, 7.33, 7.18], [-0.01, 6.27, 8.62], [-0.0, 8.38, 10.05], [1.81, 7.33, 13.06], [0.0, 6.29, 14.5], [0.0, 8.38, 15.94], [1.81, 7.33, 18.95], [0.0, 6.29, 20.39], [0.0, 8.38, 21.82], [1.86, 7.32, 24.81], [0.0, 6.3, 26.21], [0.0, 8.44, 27.62], [9.07, 1.04, 7.18], [1.81, 9.42, 8.62], [7.26, 2.09, 10.05], [9.07, 1.05, 13.06], [7.26, 0.0, 14.5], [7.26, 2.1, 15.94], [9.07, 1.05, 18.95], [7.26, 0.0, 20.39], [7.26, 2.1, 21.82], [9.11, 1.02, 24.76], [7.28, 0.0, 26.19], [7.28, 2.08, 27.62], [7.26, 4.18, 7.18], [5.44, 3.13, 8.62], [5.44, 5.23, 10.05], [7.26, 4.19, 13.06], [5.44, 3.14, 14.5], [5.44, 5.24, 15.94], [7.26, 4.19, 18.95], [5.44, 3.14, 20.39], [5.44, 5.24, 21.82], [7.24, 4.17, 24.77], [5.44, 3.12, 26.22], [5.45, 5.17, 27.73], [5.44, 7.33, 7.18], [3.62, 6.27, 8.62], [3.63, 8.38, 10.05], [5.44, 7.33, 13.06], [3.63, 6.29, 14.5], [3.63, 8.38, 15.94], [5.44, 7.33, 18.95], [3.63, 6.29, 20.39], [3.63, 8.38, 21.82], [5.44, 7.3, 24.8], [3.64, 6.27, 26.27], [3.69, 8.39, 27.72], [-1.96, 9.33, 40.87], [4.27, 2.15, 40.49], [1.93, 1.7, 39.55], [4.28, 2.15, 37.98], [1.96, 1.7, 37.18], [-1.92, 9.34, 36.41], [2.1, 1.73, 34.77], [-1.78, 9.36, 34.0], [4.44, 2.18, 33.22], [-1.78, 9.37, 31.64], [-0.22, 7.55, 30.74], [2.11, 1.74, 30.3], [-0.4, 1.25, 40.87], [0.38, 3.5, 40.49], [8.93, 3.05, 39.55], [0.39, 3.5, 37.98], [8.96, 3.05, 37.18], [-0.36, 1.25, 36.41], [9.1, 3.08, 34.77], [-0.23, 1.28, 34.0], [0.56, 3.52, 33.2], [-0.24, 1.24, 31.62], [-4.14, 8.92, 30.74], [-1.78, 3.08, 30.3], [6.6, 2.6, 40.87], [7.38, 4.84, 40.49], [5.04, 4.39, 39.55], [7.4, 4.84, 37.98], [5.08, 4.4, 37.18], [6.64, 2.6, 36.41], [5.22, 4.42, 34.77], [6.77, 2.63, 34.0], [7.55, 4.89, 33.2], [6.75, 2.66, 31.62], [8.32, 0.82, 30.75], [5.23, 4.46, 30.11], [2.71, 3.94, 40.87], [3.49, 6.19, 40.49], [1.16, 5.74, 39.55], [3.51, 6.19, 37.98], [1.19, 5.75, 37.18], [2.75, 3.95, 36.41], [1.33, 5.77, 34.77], [2.89, 3.97, 34.0], [3.66, 6.23, 33.22], [2.93, 4.0, 31.62], [4.46, 2.2, 30.74], [1.35, 5.75, 30.11], [-1.18, 5.29, 40.87], [-0.4, 7.54, 40.49], [-2.73, 7.09, 39.55], [-0.38, 7.54, 37.98], [-2.7, 7.09, 37.18], [-1.14, 5.3, 36.41], [-2.56, 7.12, 34.77], [-1.0, 5.32, 34.0], [-0.23, 7.57, 33.22], [-0.96, 5.33, 31.63], [0.57, 3.53, 30.76], [-2.57, 7.11, 30.31], [5.82, 6.64, 40.87], [-4.29, 8.89, 40.49], [4.27, 8.43, 39.55], [-4.27, 8.88, 37.98], [4.3, 8.44, 37.18], [5.86, 6.64, 36.41], [4.44, 8.47, 34.77], [6.0, 6.67, 34.0], [-4.12, 8.92, 33.22], [5.95, 6.7, 31.62], [7.54, 4.89, 30.76], [4.41, 8.46, 30.11], [1.93, 7.99, 40.87], [8.16, 0.8, 40.49], [5.82, 0.35, 39.55], [8.17, 0.8, 37.98], [5.85, 0.36, 37.18], [1.97, 7.99, 36.41], [5.99, 0.38, 34.77], [2.1, 8.02, 34.0], [8.32, 0.83, 33.2], [2.1, 7.97, 31.62], [3.66, 6.22, 30.75], [6.0, 0.37, 30.3]], "largest_force_eV_per_A": 0.024}, "run_times": ["structure search with the learned potential PET-MAD and D3 (192 atoms): 189 s on 16 vCPUs (AMD EPYC).", "r²SCAN+rVV10 potentials and edges of a bulk crystal in our DFT code (3 atoms): 5 s on 16 vCPUs (AMD EPYC).", "HSE06 band edges of a bulk crystal in our DFT code (3 atoms): 8 s on 16 vCPUs (AMD EPYC).", "r²SCAN+rVV10 relaxation of a slab in our DFT code, 3 runs (84 to 192 atoms): 42 to 796 s each on 16 vCPUs (AMD EPYC, Intel Xeon).", "r²SCAN+rVV10 single point of a slab in our DFT code (192 atoms): 600 s on 60 vCPUs (Intel Xeon).", "r²SCAN+rVV10 single point of a slab in our DFT code, 2 runs (84 to 108 atoms): 73 to 166 s each on 16 vCPUs (AMD EPYC)."]}